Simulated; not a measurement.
{"series": "The (110) films of CoAl (CsCl type)", "what_changes": "the thickness", "about": "These values are gathered from the members' own records, and the series may have further members that aren't given here. A pair of members is compared in the methods that have both. The methods disagree on it if two put it in opposite orders, each by more than any stated margin, and it's otherwise too close to tell if one is within that margin. Signs are counted likewise. A percentage is null where the mean size is within the margin. Agreement between methods doesn't show that they're right.", "quantities": [{"quantity": "the ballistic conductance per area along [001], in 1/(fΩ m²)", "methods_and_checks": ["Plane-wave DFT in VASP, for perfect, free-standing cuts through the crystal, relaxed in PBEsol in their shortest repeat, and scaled to each other method's lattice. Sizes are nominal. The ballistic conductance counts the open channels at 300 K, and isn't a resistivity. It hasn't been checked against measurements."], "members": [{"member": "0.20 nm, of AlCo", "PBEsol": 1.41, "r²SCAN": 0.989, "RPBE": 0.914}, {"member": "0.40 nm, of Al2Co2", "note": "The methods differ by over half on the largest moment, which is part of their spread.", "PBEsol": 1.6, "r²SCAN": 1.52, "RPBE": 1.48}, {"member": "0.80 nm, of Al4Co4", "PBEsol": 0.923, "r²SCAN": 0.878, "RPBE": 0.878}, {"member": "1.00 nm, of Al5Co5", "PBEsol": 0.804, "r²SCAN": 0.818, "RPBE": 0.777}, {"member": "1.20 nm, of Al6Co6", "PBEsol": 0.648, "r²SCAN": 0.679, "RPBE": 0.63}, {"member": "1.40 nm, of Al7Co7", "PBEsol": 0.617, "r²SCAN": 0.601, "RPBE": 0.592}, {"member": "1.80 nm, of Al9Co9", "PBEsol": 0.554, "r²SCAN": 0.53, "RPBE": 0.53}, {"member": "2.40 nm, of Al12Co12", "PBEsol": 0.529, "r²SCAN": 0.479, "RPBE": 0.507}, {"member": "2.99 nm, of Al15Co15", "PBEsol": 0.521, "r²SCAN": 0.459, "RPBE": 0.5}, {"member": "3.99 nm, of Al20Co20", "PBEsol": 0.509, "r²SCAN": 0.45, "RPBE": 0.487}, {"member": "4.99 nm, of Al25Co25", "PBEsol": 0.498, "r²SCAN": 0.438, "RPBE": 0.477}], "agreement": {"margin": 0.01, "all methods": {"on_each_member's_sign": {"agree": 11, "disagree": 0}, "on_each_pair's_order": {"agree": 52, "disagree": 0, "too_close_to_tell": 3}}, "r²SCAN against PBEsol": {"on_each_member's_sign": {"agree": 11, "disagree": 0}, "on_each_pair's_order": {"agree": 53, "disagree": 0, "too_close_to_tell": 2}, "mean_difference": -0.0702, "mean_absolute_difference_as_percent_of_the_mean_size": 10.0, "mean_absolute_difference_in_changes_between_members_as_percent_of_their_mean_size": 26.1}, "RPBE against PBEsol": {"on_each_member's_sign": {"agree": 11, "disagree": 0}, "on_each_pair's_order": {"agree": 53, "disagree": 0, "too_close_to_tell": 2}, "mean_difference": -0.0765, "mean_absolute_difference_as_percent_of_the_mean_size": 9.8, "mean_absolute_difference_in_changes_between_members_as_percent_of_their_mean_size": 26.2}}}, {"quantity": "the ballistic conductance per area along [1-10], in 1/(fΩ m²)", "methods_and_checks": ["Plane-wave DFT in VASP, for perfect, free-standing cuts through the crystal, relaxed in PBEsol in their shortest repeat, and scaled to each other method's lattice. Sizes are nominal. The ballistic conductance counts the open channels at 300 K, and isn't a resistivity. It hasn't been checked against measurements."], "members": [{"member": "0.20 nm, of AlCo", "PBEsol": 1.76, "r²SCAN": 1.11, "RPBE": 1.71}, {"member": "0.40 nm, of Al2Co2", "note": "The methods differ by over half on the largest moment, which is part of their spread.", "PBEsol": 1.38, "r²SCAN": 1.02, "RPBE": 1.41}, {"member": "0.80 nm, of Al4Co4", "PBEsol": 0.552, "r²SCAN": 0.591, "RPBE": 0.54}, {"member": "1.00 nm, of Al5Co5", "PBEsol": 0.478, "r²SCAN": 0.511, "RPBE": 0.464}, {"member": "1.20 nm, of Al6Co6", "PBEsol": 0.418, "r²SCAN": 0.421, "RPBE": 0.405}, {"member": "1.40 nm, of Al7Co7", "PBEsol": 0.386, "r²SCAN": 0.372, "RPBE": 0.372}, {"member": "1.80 nm, of Al9Co9", "PBEsol": 0.344, "r²SCAN": 0.321, "RPBE": 0.331}, {"member": "2.40 nm, of Al12Co12", "PBEsol": 0.361, "r²SCAN": 0.326, "RPBE": 0.347}, {"member": "2.99 nm, of Al15Co15", "PBEsol": 0.371, "r²SCAN": 0.332, "RPBE": 0.355}, {"member": "3.99 nm, of Al20Co20", "PBEsol": 0.374, "r²SCAN": 0.333, "RPBE": 0.359}, {"member": "4.99 nm, of Al25Co25", "PBEsol": 0.38, "r²SCAN": 0.333, "RPBE": 0.364}], "agreement": {"margin": 0.01, "all methods": {"on_each_member's_sign": {"agree": 11, "disagree": 0}, "on_each_pair's_order": {"agree": 47, "disagree": 0, "too_close_to_tell": 8}}, "r²SCAN against PBEsol": {"on_each_member's_sign": {"agree": 11, "disagree": 0}, "on_each_pair's_order": {"agree": 47, "disagree": 0, "too_close_to_tell": 8}, "mean_difference": -0.103, "mean_absolute_difference_as_percent_of_the_mean_size": 18.9, "mean_absolute_difference_in_changes_between_members_as_percent_of_their_mean_size": 43.8}, "RPBE against PBEsol": {"on_each_member's_sign": {"agree": 11, "disagree": 0}, "on_each_pair's_order": {"agree": 50, "disagree": 0, "too_close_to_tell": 5}, "mean_difference": -0.0134, "mean_absolute_difference_as_percent_of_the_mean_size": 3.0, "mean_absolute_difference_in_changes_between_members_as_percent_of_their_mean_size": 3.6}}}, {"quantity": "the excess energy over the bulk and any surplus element, for the nominal surface, as a mean of both faces, in J/m²", "methods_and_checks": ["Plane-wave DFT in VASP, for perfect, free-standing cuts through the crystal, relaxed in PBEsol in their shortest repeat, and scaled to each other method's lattice. Sizes are nominal. The ballistic conductance counts the open channels at 300 K, and isn't a resistivity. It hasn't been checked against measurements."], "members": [{"member": "0.20 nm, of AlCo", "PBEsol": 2.33, "r²SCAN": 1.99, "RPBE": 1.78}, {"member": "0.40 nm, of Al2Co2", "note": "The methods differ by over half on the largest moment, which is part of their spread.", "PBEsol": 2.53, "r²SCAN": 2.37, "RPBE": 2.09}, {"member": "0.80 nm, of Al4Co4", "PBEsol": 2.44, "r²SCAN": 2.47, "RPBE": 2.0}, {"member": "1.00 nm, of Al5Co5", "PBEsol": 2.43, "r²SCAN": 2.46, "RPBE": 1.99}, {"member": "1.20 nm, of Al6Co6", "PBEsol": 2.41, "r²SCAN": 2.44, "RPBE": 1.97}, {"member": "1.40 nm, of Al7Co7", "PBEsol": 2.41, "r²SCAN": 2.43, "RPBE": 1.96}, {"member": "1.80 nm, of Al9Co9", "PBEsol": 2.4, "r²SCAN": 2.43, "RPBE": 1.96}, {"member": "2.40 nm, of Al12Co12", "PBEsol": 2.4, "r²SCAN": 2.43, "RPBE": 1.96}, {"member": "2.99 nm, of Al15Co15", "PBEsol": 2.4, "r²SCAN": 2.43, "RPBE": 1.96}, {"member": "3.99 nm, of Al20Co20", "PBEsol": 2.4, "r²SCAN": 2.43, "RPBE": 1.96}, {"member": "4.99 nm, of Al25Co25", "PBEsol": 2.4, "r²SCAN": 2.43, "RPBE": 1.96}], "agreement": {"margin": 0.03, "all methods": {"on_each_member's_sign": {"agree": 11, "disagree": 0}, "on_each_pair's_order": {"agree": 15, "disagree": 9, "too_close_to_tell": 31}}, "r²SCAN against PBEsol": {"on_each_member's_sign": {"agree": 11, "disagree": 0}, "on_each_pair's_order": {"agree": 15, "disagree": 9, "too_close_to_tell": 31}, "mean_difference": -0.0218, "mean_absolute_difference_as_percent_of_the_mean_size": 2.9, "mean_absolute_difference_in_changes_between_members_as_percent_of_their_mean_size": 206.3}, "RPBE against PBEsol": {"on_each_member's_sign": {"agree": 11, "disagree": 0}, "on_each_pair's_order": {"agree": 24, "disagree": 0, "too_close_to_tell": 31}, "mean_difference": -0.451, "mean_absolute_difference_as_percent_of_the_mean_size": 18.7, "mean_absolute_difference_in_changes_between_members_as_percent_of_their_mean_size": 46.1}}}]}